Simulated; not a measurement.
{"film": "amorphous In–Ga–Zn oxide (In:Ga:Zn = 1:2:1)", "defect": "an added N₂ molecule", "series": "N₂ molecules in amorphous In–Ga–Zn oxide (In:Ga:Zn = 1:2:1), from site to site", "method": "Plane-wave PAW DFT in our DFT code, at the one k-point (¼, ¼, ¼) and at the film's own fixed lattice. r²SCAN found the structures, with the middle of a smooth cutoff at 330 eV in the searches and then at 540 eV. HSE06, DD-PBE0 and HISS are single points at those structures, at 510 eV. DD-PBE0 has 1/ε∞ = 0.287 of exact exchange, by the film's calculated ε∞, and HISS is a double range-separated hybrid. An even number of electrons was relaxed without spin, and then tested for a lower magnetic state in r²SCAN, but not in the hybrids. \"HSE06, relaxed\" is no single point, but has each structure converged again in HSE06. At each charge DFT relaxed starting structures about the site. Where a first round of those gave a form of the wanted sort, with an even number of electrons, a learned potential proposed more. The lowest form of that sort was taken, which needn't be the lowest in the cell. Where hops were searched, it then settled, step by step, into any lower minimum that it reaches with its charge kept, either over less than 0.2 eV or, if that minimum is no hop away, by a way no higher than its lowest hop. The film wasn't annealed about it. Only whole, neutral N₂ was searched. The first starts lay within about 3.5 Å of the chosen O, and were followed wherever they relaxed to. No dispersion correction was added, which would lower a molecule's energy in the film. Its turning and rattling are treated as harmonic vibrations, which is crude in a wide void. A formation energy counts from the free molecule at rest. The edges are from a 2×2×2 mesh through Γ. Electrons that spread over more than a quarter of the atoms are the band's, and give no value. Atoms' charges and spins, lengths and harmonic wavenumbers are r²SCAN's, the last with all but the defect's own atoms held. A free energy adds the ideal gases, those atoms' modes and an O₂'s spin states, less the chosen O's three modes for each O of the film that those atoms include or replace, and no other change in the film's vibrations or edges. To see whether the glass itself had relaxed, each of r²SCAN's forms was undone and relaxed, which can miss a gain. A form one hop away wasn't, and may include one. It's the end of a hop that was recorded, and others may end lower. In, Ga and Zn count as bonded to O, F or N within 2.65, 2.35 and 2.5 Å, and to Cl within 0.35 more. Two anions are bonded within 2.1 Å, or 2.3 with Cl. A metal's count of O leaves out an added O₂. Its bond to O is broken or made if it passes that length by 0.15 Å on both sides. Coordinates are in Å from the middle of the defect's anions, or from the O that has most of a lone hole, as are a form's distances to the chosen site and to other forms. The film's change leaves out any atom that is added or taken out, with its bonds.", "film's_making": "The film is modelled by 8 cubic, periodic and stoichiometric cells of 171 atoms, with no surface and no hydrogen of their own. A learned potential cooled each from a melt, at 10 K/ps from 1,900 to 700 K, at no pressure. r²SCAN relaxed the cells to zero pressure, though a cube keeps a shear stress of about 1 GPa, and aged them: it put a vacancy (neutral, and +2) or a proton at each O, or a hydride beside each metal atom, relaxed, undid that and relaxed again, and kept any form that was over 0.04 eV lower with no O–O or metal–metal bond. A wider search can still find lower ones. A sputtered or ALD film isn't made so, and its structure may differ.", "known_errors": "At 30 sites of ten such defects in three compositions, r²SCAN's search was repeated with up to twice the starts and other random shakes. Of their 55 forms, 51 kept their energy within 0.05 eV. The other four differed by 0.3 to 0.5 eV (20 to 35% of r²SCAN's mean gap), two each way, so a search can miss a lower form. In cells four times as large, relaxed again in r²SCAN at the lower cutoff and with no new search, 55 formation energies moved by 0.13 eV, and 39 levels by 0.12 (root mean squares; both about 9% of that gap). Those of charged added O, of two holes and of two trapped electrons moved by up to 0.5. At the same structures, 16 r²SCAN levels differed in VASP by 0.04 eV, and 47 formation energies by 0.08 (root mean squares; 3 and 6% of that gap).", "lab_check": "No energy or level of this defect in an amorphous film was compared with a measurement, so those and their trends with composition are unchecked.", "cell": {"atoms": "In18 Ga36 Zn18 O99", "side_Å": 12.86, "film's_density_g/cm³": 5.66}, "site": "cell 1, site 104, an O that was chosen beside its cell's widest void", "cell's_gap_eV": {"r²SCAN": 1.49, "HSE06": 2.67, "DD-PBE0": 3.74, "HISS": 3.58, "HSE06, relaxed": 2.74}, "charges": [{"charge": "0", "starting_structures": "27", "it_is": "an N₂ molecule", "bonds": ["N–N at 1.095 Å"], "its_anions": [{"atom": "N", "its_metals_(and_how_many_O_each_has)": "none", "Bader_charge_e": 0.0}, {"atom": "N", "its_metals_(and_how_many_O_each_has)": "none", "Bader_charge_e": -0.09}], "from_the_chosen_site_Å": 2.23, "film's_change": {"furthest_move": "O by 0.46 Å", "bonds_made": "1 Zn–O"}, "atoms_within_3.5_Å_xyz": "N -0.27 0.43 -0.20; N 0.27 -0.43 0.20; O 2.28 1.27 0.65; O -0.73 1.95 1.74; O -0.68 -1.21 -2.39; Ga -1.15 -2.48 -0.99; O -2.63 -1.14 -0.77; O 0.28 -0.76 2.95; O -0.97 -2.82 0.90; Ga 0.99 -0.70 -2.89; Ga -1.03 0.60 2.92; Zn 2.98 -0.56 0.92; Ga -2.23 -0.17 -2.34; In 2.13 2.12 -1.23; O 1.04 1.15 -2.92; O -2.16 1.67 -2.05; O 2.56 -1.14 -2.00", "its_own_atoms'_wavenumbers_cm⁻¹": [2379, 263, 230, 188, 137, 78], "formation_energy_eV": {"r²SCAN": 0.96, "HSE06": 1.33, "DD-PBE0": 1.29, "HISS": 1.22, "HSE06, relaxed": 1.32}, "to_add_for_a_free_energy_eV": {"against": "1 bar of N₂", "100 °C": 0.58}}], "note_on_the_runs": "A run of rough relaxations has up to four, with the time of all and the steps of the longest.", "run_times": ["rough r²SCAN relaxations of a search, in our DFT code, 8 runs (171 to 173 atoms): 143 to 1,826 s each on 4 vCPUs (AMD EPYC, Intel Xeon).", "relaxations with a learned potential, and not DFT (173 atoms): 11 s on one shared H100.", "r²SCAN relaxation and single point, in our DFT code (173 atoms): 823 s on 8 vCPUs (Intel Xeon).", "single points in HSE06, DD-PBE0, HISS, with the search for lower states, in our DFT code (173 atoms): 42 s on one H100.", "HSE06 relaxation and single point, in our DFT code (173 atoms): 33 s on one H100.", "r²SCAN force constants by finite differences, in our DFT code, 2 runs (171 to 173 atoms): 418 to 938 s each on 8 vCPUs (Intel Xeon).", "the molecule N₂ in each method, with its modes, in our DFT code (2 atoms): 206 s on 8 vCPUs (AMD EPYC).", "rough r²SCAN relaxations of a search, in our DFT code (171 atoms): 63 s on 8 vCPUs (AMD EPYC).", "r²SCAN relaxation and single point, in our DFT code (171 atoms): 17 s on one H200.", "single points in HSE06, DD-PBE0, HISS, with the search for lower states, in our DFT code (171 atoms): 40 s on one H200.", "HSE06 relaxation and single point, in our DFT code (171 atoms): 20 s on one H200.", "single points in r²SCAN, HSE06, DD-PBE0, HISS, with the search for lower states, in our DFT code (171 atoms): 133 s on one H200.", "single points in HSE06, with the search for lower states, in our DFT code (171 atoms): 36 s on one H200."]}